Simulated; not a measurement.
{"material": "R-3m Ba₃As₂O₈(0001) on P4/nmm BaHfN₂(001)", "family": "junctions of semiconductors and insulators", "design": {"substrate": "BaHfN2", "film": "Ba3As2O8", "fit": 1}, "method": "One abrupt interface between two stoichiometric slabs in vacuum, at 0 K, with the film strained to the substrate. Indices are on the axes of each space group's standard setting. Each crystal was relaxed beforehand in r²SCAN+rVV10 in VASP. The learned potential PET-MAD ranked its faces and endings, and with D3 chose the arrangement, and but for magnetic metals and some other magnets set the film's thinning and inner displacements and each slab's far face, which DFT holds as they are. r²SCAN+rVV10 in our DFT code (PAW, 480 eV, dipole correction) relaxed up to 6 Å on each side of the interface, and the same atoms of each slab alone, for up to three pairs of endings. The values are those of the pair with the highest work of separation less the cost of its two cuts, which is the potential's less what the bare slabs gain in DFT. Band edges are those of the unstrained bulk crystals in HSE06, plus any spin–orbit shift from r²SCAN in VASP, lined up by the atoms' potentials in each slab's middle, and followed to the interface along any field there.", "check_against_measurements": {"summary": "The valence offsets were compared with published measurements on 103 pairs, whatever face was measured, and the conduction offsets on 40, many of them derived from measured gaps. They were 0.91 and 0.93 eV off (root mean square). Half of the valence offsets were within 0.38 eV, but 19 missed by over 1 eV, and the worst by 3.9 eV. Sorted afterwards, those with a face that is said to be made neutral by a partly filled plane, or with a warning of a field, did no better than predicting no change, and those with a gap of over 6 eV were about 1.2 eV off. The work and the dipole are unchecked. About a fifth of the library was added after this comparison: most of its magnets, ordered alloys and semimetals, every crystal of over 24 atoms, and those with Pr, Nd or a noble gas.", "properties": {"valence offset": {"bar": "missed, with a mean error in a change of 0.92 eV, against a bar of 0.35 and 1.76 for predicting no change", "least_change_taken_as_resolved": "0.95 eV"}, "conduction offset": {"bar": "missed, with a mean error in a change of 0.70 eV, against a bar of 0.35 and 1.42 for predicting no change", "least_change_taken_as_resolved": "0.95 eV"}}}, "known_limit": "Our DFT code often warns that a k-mesh, which is shifted off Γ, lacks the crystal's symmetry. For 107 bulk crystals with that warning, the HSE06 gaps were within 0.1 eV of VASP's. Its effect on the slabs is untested.", "warnings": ["Nothing tests how far the two crystals would react in time, or whether this interface could be grown. Other faces, endings or oxygen contents can give very different values."], "substrate": {"formula": "BaHfN2", "space_group": "P4/nmm", "lattice_lengths_A": [4.123, 4.123, 8.356], "face": "(001)", "cells_in_the_ending": 1, "outer_planes_before_relaxing": "BaN, Hf at 2.2 Å, N₂ at 2.9 Å", "on_the_relaxed_bare_face": "each element's outermost atom lies at a depth of 0.0 Å for Ba, 0.3 Å for N and 2.3 Å for Hf", "hse06_gap_eV": 2.14, "r2scan_rvv10_gap_without_spin_orbit_coupling_eV": 1.6, "spin_orbit_coupling_included": true, "bare_ionisation_energy_eV": 2.51, "bare_electron_affinity_eV": 0.37}, "film": {"formula": "Ba3As2O8", "space_group": "R-3m", "lattice_lengths_A": [5.752, 5.752, 21.204], "face": "(0001)", "cells_in_the_ending": 1, "outer_planes_before_relaxing": "Ba, O₃ at 0.6 Å, As at 1.1 Å, BaO₂ at 2.7 Å", "on_the_relaxed_bare_face": "each element's outermost atom lies at a depth of 0.0 Å for Ba, 0.4 Å for O and 1.0 Å for As", "note": "The lattice lengths are the unstrained crystal's, and the bare levels the strained film's.", "hse06_gap_eV": 6.27, "r2scan_rvv10_gap_without_spin_orbit_coupling_eV": 5.1, "spin_orbit_coupling_included": true, "bare_ionisation_energy_eV": 5.71, "bare_electron_affinity_eV": -0.56}, "fit": "3 cells of Ba₃As₂O₈(0001) on 5 of BaHfN₂(001), with [1-210] along [110], in 85.0 Å² and 237 atoms; the film is strained by +1.4% and −2.5% in the plane and +0.6% along its normal", "values": {"valence_offset_eV": -3.73, "conduction_offset_eV": 0.4, "work_of_separation_J_per_m2": 0.61, "shortest_distance_across_A": 2.85, "interface_dipole_eV": -0.53, "alignment": "straddling (type I), with the lower conduction edge in BaHfN₂ and the higher valence edge in BaHfN₂"}, "standard_errors": {}, "definitions": {"valence_offset_eV": "The film's valence edge less the substrate's.", "conduction_offset_eV": "The film's conduction edge less the substrate's.", "work_of_separation_J_per_m2": "The energy to part the interface into two relaxed slabs, with the film still strained.", "shortest_distance_across_A": "The shortest distance between an atom of the substrate and one of the film.", "interface_dipole_eV": "How far joining raises the film's levels against the substrate's, from where a common vacuum level puts them."}, "search": ["the learned potential PET-MAD, with D3's dispersion, relaxed 32 placings, and has a work of separation of 0.71 J/m² for this one", "BaHfN₂ ends, before relaxing and in one cell of its face, in BaN, Hf at 2.2 Å, N₂ at 2.9 Å", "Ba₃As₂O₈ ends, before relaxing and in one cell of its face, in Ba, O₃ at 0.6 Å, As at 1.1 Å, BaO₂ at 2.7 Å"], "other_endings": [], "bonding": "shortest distance across 2.85 Å (O–Ba, the film's atom first); contacts within 1.17 times their covalent radii and 0.7 Å of both atoms' shortest: O–Ba 8.2 per nm² at 2.85–3.13 Å, Ba–N 3.5 per nm² at 2.88–2.99 Å, Ba–Ba 5.9 per nm² at 3.33–3.48 Å, As–Ba 1.2 per nm² at 3.55 Å", "structure": {"cell_A": [[4.123, 4.123, 0.0], [-12.368, 8.246, 0.0], [0.0, 0.0, 57.6]], "symbols": "Ba N Hf N N Hf N Ba Ba N Hf N N Hf N Ba Ba N Hf N N Hf N Ba Ba N Hf N N Hf N Ba Ba N Hf N N Hf N Ba Ba N Hf N N Hf N Ba Ba N Hf N N Hf N Ba Ba N Hf N N Hf N Ba Ba N Hf N N Hf N Ba Ba N Hf N N Hf N Ba Ba N Hf N N Hf N Ba Ba N Hf N N Hf N Ba Ba N Hf N N Hf N Ba Ba N Hf N N Hf N Ba Ba N Hf N N Hf N Ba Ba O O O As O Ba O As O O O Ba Ba O O O As O Ba O As O O O Ba Ba O O O As O Ba O As O O O Ba Ba O O O As O Ba O As O O O Ba Ba O O O As O Ba O As O O O Ba Ba O O O As O Ba O As O O O Ba Ba O O O As O Ba O As O O O Ba Ba O O O As O Ba O As O O O Ba Ba O O O As O Ba O As O O O Ba", "substrate_atoms": 120, "positions_from_the_learned_potential_A": [[-8.24, 10.3, 6.5], [-6.19, 8.24, 6.85], [-6.18, 8.24, 8.81], [-8.25, 8.24, 9.54], [-6.18, 10.3, 9.54], [-8.24, 10.31, 10.25], [-8.25, 10.31, 12.23], [-6.18, 8.25, 12.44], [-8.25, 10.31, 14.97], [-6.18, 8.25, 15.19], [-6.18, 8.25, 17.17], [-8.25, 8.25, 17.89], [-6.18, 10.31, 17.89], [-8.25, 10.31, 18.6], [-8.25, 10.31, 20.58], [-6.18, 8.25, 20.8], [-8.25, 10.31, 23.33], [-6.18, 8.25, 23.55], [-6.21, 8.23, 25.53], [-8.22, 8.29, 26.36], [-6.16, 10.34, 26.08], [-8.11, 10.42, 26.95], [-8.03, 10.48, 28.91], [-6.32, 7.98, 29.29], [-4.12, 6.18, 6.5], [-2.07, 4.12, 6.85], [-2.06, 4.12, 8.81], [-4.12, 4.12, 9.54], [-2.06, 6.18, 9.54], [-4.12, 6.18, 10.25], [-4.12, 6.18, 12.23], [-2.06, 4.12, 12.44], [-4.12, 6.18, 14.97], [-2.06, 4.12, 15.19], [-2.06, 4.12, 17.17], [-4.12, 4.12, 17.89], [-2.06, 6.18, 17.89], [-4.12, 6.18, 18.6], [-4.12, 6.18, 20.58], [-2.06, 4.12, 20.8], [-4.12, 6.18, 23.33], [-2.06, 4.12, 23.55], [-2.09, 4.1, 25.52], [-4.18, 4.04, 26.18], [-2.14, 6.12, 26.3], [-4.25, 6.07, 26.94], [-4.31, 6.0, 28.91], [-2.34, 3.96, 29.21], [-8.24, 6.18, 6.5], [-2.07, 8.24, 6.85], [-2.06, 8.24, 8.81], [-4.12, 8.24, 9.54], [-6.18, 6.18, 9.54], [-8.24, 6.18, 10.25], [-8.25, 6.18, 12.23], [-2.06, 8.25, 12.44], [-8.25, 6.18, 14.97], [-2.06, 8.25, 15.19], [-2.06, 8.25, 17.17], [-4.12, 8.25, 17.89], [-6.18, 6.18, 17.89], [-8.25, 6.18, 18.6], [-8.25, 6.18, 20.58], [-2.06, 8.25, 20.8], [-8.25, 6.18, 23.33], [-2.06, 8.25, 23.55], [-2.13, 8.18, 25.53], [-4.19, 8.17, 26.3], [-6.26, 6.12, 26.17], [-8.3, 6.15, 26.96], [-8.34, 6.17, 28.9], [-2.38, 7.81, 29.24], [0.0, 2.06, 6.5], [-10.31, 8.24, 6.85], [-10.31, 8.24, 8.81], [-8.25, 12.37, 9.54], [-10.31, 10.3, 9.54], [0.0, 2.06, 10.25], [0.0, 2.06, 12.23], [-10.31, 8.25, 12.44], [0.0, 2.06, 14.97], [-10.31, 8.25, 15.19], [-10.31, 8.25, 17.17], [0.0, 0.0, 17.89], [2.06, 2.06, 17.89], [0.0, 2.06, 18.6], [0.0, 2.06, 20.58], [-10.31, 8.25, 20.8], [0.0, 2.06, 23.33], [-10.31, 8.25, 23.55], [-10.25, 8.31, 25.53], [0.08, 0.11, 26.24], [-10.2, 10.39, 26.27], [0.09, 2.18, 26.96], [0.13, 2.24, 28.92], [-10.02, 8.72, 29.23], [0.0, 6.18, 6.5], [2.05, 4.12, 6.85], [2.06, 4.12, 8.81], [0.0, 4.12, 9.54], [-2.06, 2.06, 9.54], [0.0, 6.18, 10.25], [0.0, 6.18, 12.23], [2.06, 4.12, 12.44], [0.0, 6.18, 14.97], [2.06, 4.12, 15.19], [2.06, 4.12, 17.17], [0.0, 4.12, 17.89], [-2.06, 2.06, 17.89], [0.0, 6.18, 18.6], [0.0, 6.18, 20.58], [2.06, 4.12, 20.8], [0.0, 6.18, 23.33], [2.06, 4.12, 23.55], [2.12, 4.17, 25.54], [0.02, 4.13, 26.08], [-2.03, 2.08, 26.33], [-0.03, 6.12, 26.95], [-0.07, 6.15, 28.89], [2.63, 4.37, 29.48], [-0.51, 0.53, 51.1], [-8.16, 10.11, 50.64], [-10.09, 8.16, 50.64], [1.55, 2.56, 50.68], [-9.7, 9.7, 50.05], [-0.52, 0.51, 48.63], [-6.48, 10.62, 48.56], [-9.73, 9.73, 48.36], [-0.54, 0.54, 46.94], [-8.96, 6.98, 46.39], [-6.96, 8.94, 46.38], [-7.65, 11.82, 46.34], [-9.7, 9.7, 45.79], [-6.5, 10.62, 44.14], [-11.36, 9.22, 43.55], [3.14, 3.14, 43.56], [-8.54, 8.51, 43.59], [-0.54, 0.55, 42.97], [-6.48, 10.59, 41.55], [-9.7, 9.71, 41.41], [-7.42, 7.44, 41.28], [-6.5, 10.62, 39.85], [-8.04, 10.19, 39.27], [-10.17, 8.03, 39.27], [-5.36, 9.53, 39.23], [-0.54, 0.54, 38.68], [-9.7, 9.71, 37.03], [-9.07, 6.96, 36.34], [-6.9, 9.12, 36.46], [-7.63, 11.78, 36.39], [-6.51, 10.65, 35.85], [-9.64, 9.6, 34.32], [-0.64, 0.55, 34.24], [-6.58, 10.55, 34.15], [-9.76, 9.69, 32.65], [-11.28, 9.21, 32.06], [2.92, 3.02, 32.06], [-8.64, 8.65, 31.89], [-6.58, 10.61, 31.65], [-7.38, 7.4, 51.1], [-6.79, 4.62, 50.64], [-4.6, 6.79, 50.64], [-5.32, 9.43, 50.68], [-4.2, 8.33, 50.05], [-7.39, 7.38, 48.63], [-5.11, 5.12, 48.56], [-4.23, 8.36, 48.36], [-7.41, 7.41, 46.94], [-3.46, 5.61, 46.39], [-1.47, 7.57, 46.38], [-6.28, 6.32, 46.34], [-4.2, 8.33, 45.79], [-5.12, 5.13, 44.14], [-5.86, 7.85, 43.55], [-7.86, 5.89, 43.56], [-3.04, 7.14, 43.59], [-7.41, 7.42, 42.97], [-5.11, 5.1, 41.55], [-4.2, 8.33, 41.41], [-1.93, 6.06, 41.28], [-5.12, 5.12, 39.85], [-6.67, 4.69, 39.27], [-4.67, 6.65, 39.27], [-3.99, 4.03, 39.23], [-7.41, 7.41, 38.68], [-4.2, 8.33, 37.03], [-3.6, 5.55, 36.47], [-1.45, 7.7, 36.45], [-6.28, 6.26, 36.4], [-5.13, 5.12, 35.9], [-4.19, 8.1, 34.36], [-7.39, 7.61, 34.27], [-5.07, 5.07, 34.21], [-4.12, 8.44, 32.71], [-5.65, 8.07, 32.02], [-7.81, 5.89, 32.33], [-3.02, 7.39, 31.94], [-5.01, 5.36, 31.78], [-1.89, 6.03, 51.1], [-1.29, 3.24, 50.64], [0.9, 5.41, 50.64], [-3.94, 3.93, 50.68], [-2.83, 2.83, 50.05], [-1.89, 6.0, 48.63], [0.39, 3.75, 48.56], [-2.86, 2.86, 48.36], [-1.91, 6.04, 46.94], [2.04, 4.23, 46.39], [-0.09, 2.07, 46.38], [-0.78, 4.95, 46.34], [-2.83, 2.83, 45.79], [0.38, 3.75, 44.14], [-0.37, 6.47, 43.55], [-2.36, 4.52, 43.56], [-1.67, 1.64, 43.59], [-1.91, 6.05, 42.97], [0.39, 3.72, 41.55], [-2.83, 2.84, 41.41], [-0.55, 0.57, 41.28], [0.38, 3.75, 39.85], [-1.17, 3.32, 39.27], [0.82, 5.28, 39.27], [1.51, 2.66, 39.23], [-1.91, 6.04, 38.68], [-2.83, 2.84, 37.03], [1.91, 4.16, 36.42], [-0.05, 2.2, 36.38], [-0.76, 4.88, 36.38], [0.37, 3.75, 35.84], [-2.59, 2.77, 34.36], [-2.01, 6.07, 34.29], [0.44, 3.77, 34.14], [-2.9, 2.78, 32.7], [-0.36, 6.55, 32.3], [-2.51, 4.32, 32.03], [-1.85, 1.7, 31.9], [0.17, 3.7, 31.66]], "relaxed_positions_A": [[-8.24, 10.3, 6.5], [-6.19, 8.24, 6.85], [-6.18, 8.24, 8.81], [-8.25, 8.24, 9.54], [-6.18, 10.3, 9.54], [-8.24, 10.31, 10.25], [-8.25, 10.31, 12.23], [-6.18, 8.25, 12.44], [-8.25, 10.31, 14.97], [-6.18, 8.25, 15.19], [-6.18, 8.25, 17.17], [-8.25, 8.25, 17.89], [-6.18, 10.31, 17.89], [-8.25, 10.31, 18.6], [-8.25, 10.31, 20.58], [-6.18, 8.25, 20.8], [-8.25, 10.31, 23.33], [-6.18, 8.25, 23.55], [-6.21, 8.22, 25.52], [-8.22, 8.28, 26.36], [-6.16, 10.33, 26.08], [-8.11, 10.42, 26.95], [-8.03, 10.49, 28.92], [-6.35, 7.96, 29.23], [-4.12, 6.18, 6.5], [-2.07, 4.12, 6.85], [-2.06, 4.12, 8.81], [-4.12, 4.12, 9.54], [-2.06, 6.18, 9.54], [-4.12, 6.18, 10.25], [-4.12, 6.18, 12.23], [-2.06, 4.12, 12.44], [-4.12, 6.18, 14.97], [-2.06, 4.12, 15.19], [-2.06, 4.12, 17.17], [-4.12, 4.12, 17.89], [-2.06, 6.18, 17.89], [-4.12, 6.18, 18.6], [-4.12, 6.18, 20.58], [-2.06, 4.12, 20.8], [-4.12, 6.18, 23.33], [-2.06, 4.12, 23.55], [-2.09, 4.1, 25.52], [-4.18, 4.05, 26.18], [-2.15, 6.12, 26.31], [-4.26, 6.06, 26.93], [-4.33, 5.98, 28.92], [-2.34, 3.96, 29.14], [-8.24, 6.18, 6.5], [-2.07, 8.24, 6.85], [-2.06, 8.24, 8.81], [-4.12, 8.24, 9.54], [-6.18, 6.18, 9.54], [-8.24, 6.18, 10.25], [-8.25, 6.18, 12.23], [-2.06, 8.25, 12.44], [-8.25, 6.18, 14.97], [-2.06, 8.25, 15.19], [-2.06, 8.25, 17.17], [-4.12, 8.25, 17.89], [-6.18, 6.18, 17.89], [-8.25, 6.18, 18.6], [-8.25, 6.18, 20.58], [-2.06, 8.25, 20.8], [-8.25, 6.18, 23.33], [-2.06, 8.25, 23.55], [-2.13, 8.18, 25.52], [-4.19, 8.16, 26.3], [-6.26, 6.13, 26.18], [-8.31, 6.15, 26.96], [-8.34, 6.15, 28.91], [-2.39, 7.81, 29.17], [0.0, 2.06, 6.5], [-10.31, 8.24, 6.85], [-10.31, 8.24, 8.81], [-8.25, 12.37, 9.54], [-10.31, 10.3, 9.54], [0.0, 2.06, 10.25], [0.0, 2.06, 12.23], [-10.31, 8.25, 12.44], [0.0, 2.06, 14.97], [-10.31, 8.25, 15.19], [-10.31, 8.25, 17.17], [0.0, 0.0, 17.89], [2.06, 2.06, 17.89], [0.0, 2.06, 18.6], [0.0, 2.06, 20.58], [-10.31, 8.25, 20.8], [0.0, 2.06, 23.33], [-10.31, 8.25, 23.55], [-10.25, 8.31, 25.52], [0.08, 0.1, 26.25], [-10.21, 10.38, 26.27], [0.09, 2.18, 26.95], [0.15, 2.25, 28.93], [-10.02, 8.74, 29.18], [0.0, 6.18, 6.5], [2.05, 4.12, 6.85], [2.06, 4.12, 8.81], [0.0, 4.12, 9.54], [-2.06, 2.06, 9.54], [0.0, 6.18, 10.25], [0.0, 6.18, 12.23], [2.06, 4.12, 12.44], [0.0, 6.18, 14.97], [2.06, 4.12, 15.19], [2.06, 4.12, 17.17], [0.0, 4.12, 17.89], [-2.06, 2.06, 17.89], [0.0, 6.18, 18.6], [0.0, 6.18, 20.58], [2.06, 4.12, 20.8], [0.0, 6.18, 23.33], [2.06, 4.12, 23.55], [2.12, 4.17, 25.53], [0.02, 4.14, 26.08], [-2.03, 2.09, 26.33], [-0.04, 6.11, 26.94], [-0.08, 6.15, 28.89], [2.67, 4.38, 29.43], [-0.51, 0.52, 51.0], [-8.16, 10.11, 50.54], [-10.09, 8.16, 50.54], [1.56, 2.55, 50.58], [-9.7, 9.7, 49.95], [-0.52, 0.5, 48.53], [-6.48, 10.61, 48.46], [-9.73, 9.73, 48.26], [-0.54, 0.53, 46.84], [-8.96, 6.98, 46.28], [-6.96, 8.94, 46.28], [-7.65, 11.81, 46.24], [-9.7, 9.7, 45.69], [-6.49, 10.62, 44.04], [-11.36, 9.22, 43.44], [3.14, 3.14, 43.46], [-8.54, 8.51, 43.49], [-0.54, 0.54, 42.87], [-6.48, 10.59, 41.44], [-9.7, 9.7, 41.31], [-7.42, 7.43, 41.17], [-6.49, 10.61, 39.75], [-8.04, 10.18, 39.17], [-10.17, 8.02, 39.17], [-5.36, 9.52, 39.13], [-0.54, 0.54, 38.58], [-9.7, 9.7, 36.93], [-9.07, 6.95, 36.28], [-6.9, 9.12, 36.41], [-7.62, 11.78, 36.34], [-6.5, 10.64, 35.78], [-9.65, 9.61, 34.28], [-0.64, 0.53, 34.15], [-6.58, 10.55, 34.09], [-9.76, 9.68, 32.6], [-11.27, 9.17, 32.02], [2.88, 3.01, 32.02], [-8.62, 8.66, 31.87], [-6.57, 10.58, 31.52], [-7.38, 7.39, 51.0], [-6.79, 4.61, 50.54], [-4.6, 6.78, 50.54], [-5.32, 9.43, 50.58], [-4.2, 8.32, 49.95], [-7.39, 7.37, 48.53], [-5.11, 5.12, 48.46], [-4.23, 8.35, 48.26], [-7.41, 7.4, 46.84], [-3.46, 5.6, 46.28], [-1.47, 7.56, 46.28], [-6.28, 6.32, 46.24], [-4.2, 8.32, 45.69], [-5.12, 5.12, 44.04], [-5.86, 7.84, 43.44], [-7.86, 5.88, 43.46], [-3.04, 7.13, 43.49], [-7.41, 7.41, 42.87], [-5.11, 5.09, 41.44], [-4.2, 8.33, 41.31], [-1.92, 6.06, 41.17], [-5.12, 5.11, 39.75], [-6.67, 4.69, 39.17], [-4.67, 6.65, 39.17], [-3.99, 4.03, 39.13], [-7.41, 7.41, 38.58], [-4.2, 8.33, 36.93], [-3.6, 5.54, 36.43], [-1.44, 7.7, 36.37], [-6.27, 6.25, 36.35], [-5.13, 5.12, 35.83], [-4.18, 8.11, 34.33], [-7.37, 7.61, 34.18], [-5.05, 5.1, 34.15], [-4.12, 8.43, 32.67], [-5.65, 8.06, 31.99], [-7.8, 5.87, 32.29], [-3.03, 7.36, 31.92], [-5.0, 5.35, 31.65], [-1.88, 6.02, 51.0], [-1.29, 3.24, 50.54], [0.9, 5.41, 50.54], [-3.94, 3.93, 50.58], [-2.83, 2.83, 49.95], [-1.89, 6.0, 48.53], [0.39, 3.74, 48.46], [-2.86, 2.85, 48.26], [-1.91, 6.03, 46.84], [2.04, 4.23, 46.28], [-0.09, 2.07, 46.28], [-0.78, 4.94, 46.24], [-2.83, 2.83, 45.69], [0.38, 3.75, 44.04], [-0.36, 6.47, 43.44], [-2.36, 4.51, 43.46], [-1.67, 1.64, 43.49], [-1.91, 6.04, 42.87], [0.39, 3.72, 41.44], [-2.83, 2.83, 41.31], [-0.55, 0.56, 41.17], [0.38, 3.74, 39.75], [-1.17, 3.31, 39.17], [0.82, 5.27, 39.17], [1.51, 2.65, 39.13], [-1.91, 6.03, 38.58], [-2.83, 2.83, 36.93], [1.91, 4.15, 36.36], [-0.05, 2.2, 36.33], [-0.75, 4.87, 36.34], [0.37, 3.74, 35.77], [-2.58, 2.79, 34.32], [-2.03, 6.03, 34.21], [0.43, 3.77, 34.08], [-2.89, 2.78, 32.66], [-0.35, 6.53, 32.28], [-2.51, 4.32, 32.0], [-1.83, 1.71, 31.88], [0.17, 3.71, 31.53]], "largest_force_eV_per_A": 0.073}, "run_times": ["structure search with the learned potential PET-MAD and D3 (237 atoms): 625 s on 16 vCPUs (AMD EPYC).", "r²SCAN+rVV10 potentials and edges of a bulk crystal in our DFT code, 2 runs (8 to 13 atoms): 6 to 8 s each on 16 vCPUs (AMD EPYC).", "HSE06 band edges of a bulk crystal in our DFT code, 2 runs (8 to 13 atoms): 8 to 15 s each on 16 vCPUs (AMD EPYC, Intel Xeon).", "r²SCAN+rVV10 relaxation of a slab in our DFT code (237 atoms): 1,697 s on 60 vCPUs (AMD EPYC).", "r²SCAN+rVV10 single point of a slab in our DFT code, 3 runs (117 to 237 atoms): 110 to 554 s each on 16 vCPUs (AMD EPYC, Intel Xeon).", "r²SCAN+rVV10 relaxation of a slab in our DFT code, 2 runs (117 to 120 atoms): 138 to 394 s each on 16 vCPUs (AMD EPYC).", "r²SCAN+rVV10 relaxation of a slab in our DFT code, with no result as it stopped with an error, 2 runs: 714 to 774 s each on 16 vCPUs (Intel Xeon)."]}